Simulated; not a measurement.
{"reaction": "Cu(hfac)(vtms) + N2H4 → Cu(NH2NH)(vtms) + Hhfac", "what": "Protolysis in the gas: the NH2NH of N2H4 takes the place of hfac on Cu, and that leaves with its H.", "abbreviations": {"vtms": "vinyltrimethylsilane, SiC5H12", "Hhfac": "hexafluoroacetylacetone (enol), C5H2O2F6", "hfac": "hexafluoroacetylacetonate, C5HO2F6"}, "about": "One reaction of two uncharged molecules in the gas. The first is a precursor for atomic layer or chemical vapour deposition, a fragment of one or the product of its earlier exchanges, and the other a co-reactant, etchant, by-product or radical that it may meet. Such reactions run where doses overlap, and are only analogues of those on a surface. The reaction was listed by rule, so the same pair may react faster in another way, and its molecules may never have been made. Each is taken as a monomer, though some, such as BH3 and many of Al's, dimerise. Formulas show which atoms are joined, and no multiple bonds.", "method": {"program": "PySCF 2.15.1, in Gaussian basis sets with density fitting. Elements beyond Kr have scalar-relativistic core potentials, and lighter ones no relativity.", "search": "The learned potential OrbMol-v2 searched each molecule's shapes, conformers and spins. It sought the path from random guesses with the bonds half made, and by drawing the free molecules together, and followed each saddle down on both sides. Isomers of one complex are taken to interconvert freely.", "structures": "The lowest few forms of each molecule and the lowest path's saddles were relaxed in ωB97X-D3(BJ), in def2-TZVP with def2-SVP on C and H. So were that path's intermediates, and the reactants' complex and the deepest one where the potential binds them by over 34 kJ/mol, in one whole spin. That functional also gave the harmonic vibrations (by finite differences), the dipoles, the Mayer bond orders and the Hirshfeld charges, whose free atoms are spherical, spin-restricted Hartree–Fock ones.", "energies": "Single points on those structures in def2-TZVPD, with no counterpoise correction. ωB97M-V is the main method, and each molecule has the spin that is lowest in it. Open shells are unrestricted, and so is a singlet saddle, pair's complex or molecule with a partly filled d shell, where ωB97X-D3(BJ) finds that lower. Those states were tested for stability only in that functional, from which the others start. The d⁰ molecules of Cr, Ru and Os were tested too, unless a doubt says otherwise, but are taken as open shells only where all four functionals prefer that by 8 kJ/mol or more, since exact exchange favours it. Other singlet molecules are restricted and untested. r²SCAN has no exact exchange, and usually puts barriers too low. Spin–orbit coupling is left out, but for the levels of free O, OH and halogen atoms, which are from separate first-order PBE0 runs in our DFT code.", "thermal_terms": "Ideal gases at 1 bar, of rigid rotors with unscaled harmonic vibrations, each in one conformer. The entropy of modes under about 100 cm⁻¹ is damped by Grimme's formula. All the methods share these terms.", "rates": "Transition-state theory from the free reactants over each saddle, with Eckart's tunnelling. That is in series with their meeting, as hard spheres 5 Å across, and with the products' parting, by detailed balance with such a meeting (or for a single product, with its falling apart at kT/h). They're forward rates, in the limit of high pressure, with any complex in a steady state. An error of 10 kJ/mol changes one eightfold at 300 °C. The shared entropies' error can be tenfold too, and isn't in the spread."}, "known_errors": ["Against measurements on small molecules, ωB97M-V missed three of our five marks. Its reaction enthalpies are off by 7 kJ/mol on average (8%) in 27 cases with no transition metal, which passed, and by 20 (24%) in 14 with one, which missed. Its 16 rates of abstraction are off threefold on average, which passed. Its 12 other rates are off twentyfold, and their changes between like cases by 106%, which missed. The worst are its only two of transition metals: Ti(NMe2)4 with NH3 is ten million times too slow, for no known reason, and Fe(CO)4 with H2, which changes spin, 20,000 times too fast. Its 20 activation energies are off by 7 kJ/mol (42%), which missed. In that order CCSD(T), which lacks that Ti case, is off by 6%, 16%, elevenfold, eightfold and 21%. Four more cases have no calculated rate. Nearly all the rates are of silanes and germanes, and none is of Mo, W, Ru, Rh or Ir, nor of an exchange between centres, a silylation, an addition to an oxo or a transfer of O.", "In 47 random cases with a rate, most of them small, a separate search from other random starts gave one over ten times higher in 1 (2%), by 300,000 times, and over ten times lower in 2.", "DFT refines only the potential's lowest saddle for a stage, unless that fails. "], "molecules": {"Cu(hfac)(vtms)": {"spin": "singlet", "reacting_bonds": ["Cu–O 1.97 Å, order 0.43; summed over that group's 2 donor atoms, 0.84"], "charges_e": ["Cu +0.46"], "dipole_D": 4.08, "symmetry_number": 1}, "N2H4": {"spin": "singlet", "reacting_bonds": ["H–N 1.02 Å, order 0.99"], "dipole_D": 2.04, "symmetry_number": 2}, "Cu(NH2NH)(vtms)": {"spin": "singlet", "reacting_bonds": ["Cu–N 1.81 Å, order 0.95"], "charges_e": ["Cu +0.40"], "dipole_D": 1.75, "symmetry_number": 1}, "Hhfac": {"spin": "singlet", "reacting_bonds": ["H–O 0.99 Å, order 0.88"], "dipole_D": 0.63, "symmetry_number": 1}}, "reaction_enthalpy_at_298_K_kJ_mol": {"ωB97M-V": 160.6, "PW6B95-D3(BJ)": 160.0, "PBE0-D3(BJ)": 154.3, "r²SCAN-D4": 156.2, "range": "6.3 kJ/mol, 4% of their mean size", "signs": "agree"}, "of_which_zero_point_kJ_mol": -1.0, "reaction_entropy_at_298_K_J_mol_K": 26.6, "ωB97M-V_reaction_free_energy_at_1_bar_kJ_mol": {"100 °C": 150.2, "200 °C": 146.7, "300 °C": 143.2, "400 °C": 139.5}, "paths": [{"whole_spin": "singlet", "tries": 76, "path": "The lowest found. A lower one may exist.", "stages": [{"no_barrier": "On the potential the free products can fall together into the reactants' complex with no barrier. ωB97X-D3(BJ) single points at 20 places on that approach, from +10 to -238 kJ/mol over those molecules in their lowest spins, show none over 4 kJ/mol, though one between two of them wouldn't show, and that functional and basis tend to bind more than ωB97M-V does."}], "lowest_complexes_found": [{"what": "the reactants' complex", "enthalpy_over_the_free_reactants_at_298_K_kJ_mol": {"ωB97M-V": -59.2, "PW6B95-D3(BJ)": -53.2, "PBE0-D3(BJ)": -56.2, "r²SCAN-D4": -57.9, "range": "6.0 kJ/mol, 11% of their mean size", "signs": "agree"}, "entropy_at_298_K_J_mol_K": -168.6, "parting": ["Cu–O 2.02 Å, order 0.35; summed over that group's 2 donor atoms, 0.53", "H–N 1.02 Å, order 0.99"], "forming": ["Cu–N 2.10 Å, order 0.40; summed over that group's 2 donor atoms, 0.42", "H–O 2.15 Å, order 0.03"], "charge_on_the_first_reactants_atoms_e": -0.14}]}], "rates": {"no_saddle": "The methods enter only by the reaction's free energy, so their agreement says nothing of the rate's error.", "°C": [100, 200, 300, 400], "log10_rate_constant_cm3_per_molecule_and_s": {"ωB97M-V": [-30.7, -25.8, -22.6, -20.4], "PW6B95-D3(BJ)": [-30.6, -25.7, -22.6, -20.3], "PBE0-D3(BJ)": [-29.8, -25.1, -22.0, -19.9], "r²SCAN-D4": [-30.1, -25.3, -22.2, -20.0], "range": [0.9, 0.7, 0.6, 0.5]}, "ωB97M-V_log10_chance_per_collision": [-21.3, -16.5, -13.3, -11.1], "ωB97M-V_limited_at_300_°C_by": "the products' parting, so this is only a ceiling, and the need to line up can make the real rate far lower"}, "run_times": ["search over shapes, conformers and spins, with the learned potential OrbMol-v2 (33 atoms): 151 s on 16 vCPUs (AMD EPYC).", "ωB97X-D3(BJ) relaxations and vibrations, and single points in four functionals, in PySCF (33 atoms): 8,057 s on 32 vCPUs (AMD EPYC).", "search over shapes, conformers and spins, with the learned potential OrbMol-v2, 3 runs (6 to 24 atoms): 16 to 158 s each on 4 vCPUs (AMD EPYC).", "ωB97X-D3(BJ) relaxations and vibrations, and single points in four functionals, in PySCF (6 atoms): 35 s on 4 vCPUs (AMD EPYC).", "ωB97X-D3(BJ) relaxations and vibrations, and single points in four functionals, in PySCF (24 atoms): 3,214 s on 8 vCPUs (AMD EPYC).", "ωB97X-D3(BJ) relaxations and vibrations, and single points in four functionals, in PySCF (15 atoms): 933 s on 16 vCPUs (Intel Xeon).", "search for a reaction's path, with the learned potential OrbMol-v2 (39 atoms): 1,560 s on 16 vCPUs (Intel Xeon).", "ωB97X-D3(BJ) single points along a path, in PySCF (39 atoms): 2,761 s on 32 vCPUs (AMD EPYC).", "ωB97X-D3(BJ) relaxation of a complex, its vibrations, and single points in four functionals, in PySCF (39 atoms): 17,235 s on 32 vCPUs (AMD EPYC)."]}